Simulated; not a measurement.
{"series": "Thermal ALD on Ni₂Al₃(10-11) from Ni(CH2CHCH2)2", "what_changes": "the co-reactant", "about": "These values are gathered from the members' own records, and the series may have further members that aren't given here. A pair of members is compared in the methods that have both. The methods disagree on it if two put it in opposite orders, each by more than any stated margin, and it's otherwise too close to tell if one is within that margin. Signs are counted likewise. A percentage is null where the mean size is within the margin. Agreement between methods doesn't show that they're right.", "quantities": [{"quantity": "the width of the film's window of self-limited growth up to 400 °C, in K (25 for each temperature in it)", "methods_and_checks": ["Our own mean-field simulations of thermal ALD on one face of the film, every 25 °C from 50 to 650 °C, with rate constants from plane-wave DFT: rev-vdW-DF2's structures and vibrations, and each functional's single points. Doses are 10 Pa of the precursor for 2 s and 100 Pa of each co-reactant for 10 s. optB88-vdW is close kin to rev-vdW-DF2, and RPBE has no dispersion, which can give a molecule a false barrier to landing. The model has only the film's own surface and buries free carbon only where a quantity says so, so it can miss the decomposition that ends a real window. It assumes that by-products never return, so that an uphill cycle can run, that a dose of Si or B limits itself, and that just one layer of a compound film can react in a cycle, and mixes freely. It also assumes that H and a co-reactant's own species don't crowd the precursor's, though in DFT's layers they do. Many windows rest on that, so a note gives rev-vdW-DF2's value with shared crowding where it differs. Each cycle has its own list of steps, whose choice can change a carbon-bearing precursor's growth hundreds of times, and decide whether there is any. A full layer can jam, since a step's products need their whole size in it, which can give a false lack of growth. Growth can be very sensitive to those sizes: making one residue 7% smaller cut one cycle's a hundredfold, and giving fragments that differ only in H their own sizes, in place of one, moved some onsets by over 200 K, in several functionals alike. Growth counts as the film's where it's near its composition, the precursor doesn't go on depositing with its residues, and no one foreign solid stays favoured, with over one atom a nm² of its foreign elements on the face, through all the doses (in unlimited growth, the precursor's) of the last cycle, or of most of the last ones where they swing. One usually is after some dose, so a real film may be impure. Growth doesn't count as self-limited where a longer dose of the precursor, or of a co-reactant with Al or Zn, was found to raise the deposit steeply, to several layers. All four functionals put every checked deposition from a halide, a carbonyl or RuO4 too far uphill, by about half of its enthalpy's mean size, so a lack of growth, or etching, may be false even where they agree. This model missed our pass mark against published processes (70% of each outcome right, and temperatures within 50 K, better than guessing their median and 75% in order). So did an earlier version, whose cases guided its changes. It ran at its own doses, on flat faces, and is fitted to no case, but wasn't built blind to any. Growth counted, self-limited or not, at any temperature that the paper tried, unless one foreign solid stayed favoured. The figures are rev-vdW-DF2's. Its new cases are too few for a pass. Of 6 processes that grew the metal, it grew it in 3, but all of those are just old cases with one more dose. In 6 that grew an oxide or a nitride, it grew no metal, but nothing else either. For 7 precursors, its temperatures of decomposition were a mean 219 K from the published ones (42% of the absolute temperature; +162 K with its sign), or 120 K (23%; +40 K) if their carbon can become graphite, against 85 K for guessing their median. Many of the published ones are only upper bounds, and one is disputed. On the old cases, which are no test of the changes, it grew the metal in 19 of the 24 that did (RPBE in 4, and rev-vdW-DF2 in 2 if every adsorbate crowds every other), and wrongly in 3 of the 11 that didn't. It was off by 78 K (16%; +58 K) in 18 lowest reported temperatures of growth, against 47 K for guessing, and by 267 K (50%; +255 K) in 8 of decomposition, or 126 K (24%; +37 K) with graphite, against 86 K. Temperatures outside 50 to 650 °C count as those ends, and without graphite 9 of the 15 precursors didn't decompose below 650 °C. Most of the processes that grew the metal burn the ligands of Ru, Rh or Ir, and none confirms the model's growth from a chloride, or of a silicide or an aluminide. The model also missed our pass mark on published processes for Co, Cu, Ni, Pt, W and four nitrides, with no silicide or aluminide among them. They were listed beforehand, but the model was then changed after runs on closely related cycles, and a few weren't calculated. In rev-vdW-DF2 it grew the metal in 13 of 15 that did (7 if every adsorbate crowds every other, and 4 in RPBE), though two of those were only a Cu precursor's own decomposition. The count stayed at 13 until more of nitrogen's steps were added, which made it 14, but that came after these results had been seen, so the gain is no test. It grew the metal in just 2 of 12 more that had been set aside as poorer tests. It grew a conducting nitride in 2 of 10 that did, and only from 450 °C. Of 28 that gave an oxide, another nitride or nothing, it wrongly grew the conductor in 11 (4 with that crowding), and nothing in 14. With O₂ or O₃ as the only co-reactant, all 12 processes of Co, Cu, Ni and W really gave oxides, but it gave the metal in 7. It was off by a mean 122 K (23% of the absolute temperature; +89 K with its sign) in 11 lowest reported temperatures of growth, most of all on the nitrides, against 79 K for guessing their median. In 11 temperatures of decomposition, many only bounds and none on Cu or Ni, it was off by 264 K (51%; +264 K), or 135 K (26%; +84 K) with graphite, against 66 K. Those figures count as 650 °C the 2 that didn't grow below that, and the 7 that didn't decompose (1 with graphite)."], "members": [{"member": "Al(C2H5)3", "note": "Any metal from the precursor by itself grows at this compound face's rates, though it would soon cover the face, so such growth may be false. As the precursor lands, a ligand already lets go of much of its hold on the metal, so its binding includes that, and its first barriers aren't those of the whole molecule. Whether a search finds such a form is partly chance, and can make similar precursors' binding differ by over 2 eV. The precursor's carbon has no sink in the model's main runs, so any that stays shuts the face, and limits the growth by assumption. A lack of deposition by the precursor alone, or a window's upper end, is therefore no sign that it's stable. In the other limit, if its carbon can also become graphite with no barrier, which may be too easy, the precursor alone first goes on depositing at 375 °C in rev-vdW-DF2. Only bare C atoms and chains become graphite, so any other fragments can jam the face, and delay that by over 100 K. Near or below the simulated amounts of C*, DFT's layers rebuild the face or react, so their saturation is unsure, and a real face may go on reacting.", "rev-vdW-DF2": 0.0, "r²SCAN+rVV10": 0.0, "optB88-vdW": 0.0, "RPBE": 0.0}, {"member": "Al(CH3)2Cl and then H2", "note": "Any metal from the precursor by itself grows at this compound face's rates, though it would soon cover the face, so such growth may be false. As the precursor lands, a ligand already lets go of much of its hold on the metal, so its binding includes that, and its first barriers aren't those of the whole molecule. Whether a search finds such a form is partly chance, and can make similar precursors' binding differ by over 2 eV. The precursor's carbon has no sink in the model's main runs, so any that stays shuts the face, and limits the growth by assumption. A lack of deposition by the precursor alone, or a window's upper end, is therefore no sign that it's stable. In the other limit, if its carbon can also become graphite with no barrier, which may be too easy, the precursor alone first goes on depositing at 375 °C in rev-vdW-DF2. Only bare C atoms and chains become graphite, so any other fragments can jam the face, and delay that by over 100 K. In rev-vdW-DF2 at 325 to 375 °C a dose converts or removes nearly all of the main solid in the one layer within reach, so with a deeper reach it might go on.", "rev-vdW-DF2": 0.0, "r²SCAN+rVV10": 0.0, "optB88-vdW": 0.0, "RPBE": 0.0}, {"member": "Al(CH3)3", "note": "Any metal from the precursor by itself grows at this compound face's rates, though it would soon cover the face, so such growth may be false. As the precursor lands, a ligand already lets go of much of its hold on the metal, so its binding includes that, and its first barriers aren't those of the whole molecule. Whether a search finds such a form is partly chance, and can make similar precursors' binding differ by over 2 eV. The precursor's carbon has no sink in the model's main runs, so any that stays shuts the face, and limits the growth by assumption. A lack of deposition by the precursor alone, or a window's upper end, is therefore no sign that it's stable. In the other limit, if its carbon can also become graphite with no barrier, which may be too easy, the precursor alone first goes on depositing at 375 °C in rev-vdW-DF2. Only bare C atoms and chains become graphite, so any other fragments can jam the face, and delay that by over 100 K. Near or below the simulated amounts of C*, DFT's layers rebuild the face or react, so their saturation is unsure, and a real face may go on reacting.", "rev-vdW-DF2": 0.0, "r²SCAN+rVV10": 0.0, "optB88-vdW": 0.0, "RPBE": 0.0}, {"member": "Al(CH3)3 and then H2", "note": "Any metal from the precursor by itself grows at this compound face's rates, though it would soon cover the face, so such growth may be false. As the precursor lands, a ligand already lets go of much of its hold on the metal, so its binding includes that, and its first barriers aren't those of the whole molecule. Whether a search finds such a form is partly chance, and can make similar precursors' binding differ by over 2 eV. The precursor's carbon has no sink in the model's main runs, so any that stays shuts the face, and limits the growth by assumption. A lack of deposition by the precursor alone, or a window's upper end, is therefore no sign that it's stable. In the other limit, if its carbon can also become graphite with no barrier, which may be too easy, the precursor alone first goes on depositing at 375 °C in rev-vdW-DF2. Only bare C atoms and chains become graphite, so any other fragments can jam the face, and delay that by over 100 K. In rev-vdW-DF2 at 325 to 350 °C a dose converts or removes nearly all of the main solid in the one layer within reach, so with a deeper reach it might go on.", "rev-vdW-DF2": 0.0, "r²SCAN+rVV10": 0.0, "optB88-vdW": 0.0, "RPBE": 0.0}, {"member": "Al(CH3CH(CH2)CH3)3", "note": "Any metal from the precursor by itself grows at this compound face's rates, though it would soon cover the face, so such growth may be false. As the precursor lands, a ligand already lets go of much of its hold on the metal, so its binding includes that, and its first barriers aren't those of the whole molecule. Whether a search finds such a form is partly chance, and can make similar precursors' binding differ by over 2 eV. The precursor's carbon has no sink in the model's main runs, so any that stays shuts the face, and limits the growth by assumption. A lack of deposition by the precursor alone, or a window's upper end, is therefore no sign that it's stable. In the other limit, if its carbon can also become graphite with no barrier, which may be too easy, the precursor alone first goes on depositing at 375 °C in rev-vdW-DF2. Only bare C atoms and chains become graphite, so any other fragments can jam the face, and delay that by over 100 K. ", "rev-vdW-DF2": 0.0, "r²SCAN+rVV10": 0.0, "optB88-vdW": 0.0, "RPBE": 0.0}, {"member": "Al(N(CH3)2)3 and then H2", "note": "Any metal from the precursor by itself grows at this compound face's rates, though it would soon cover the face, so such growth may be false. As the precursor lands, a ligand already lets go of much of its hold on the metal, so its binding includes that, and its first barriers aren't those of the whole molecule. Whether a search finds such a form is partly chance, and can make similar precursors' binding differ by over 2 eV. The precursor's carbon has no sink in the model's main runs, so any that stays shuts the face, and limits the growth by assumption. A lack of deposition by the precursor alone, or a window's upper end, is therefore no sign that it's stable. In the other limit, if its carbon can also become graphite with no barrier, which may be too easy, the precursor alone first goes on depositing at 375 °C in rev-vdW-DF2. Only bare C atoms and chains become graphite, so any other fragments can jam the face, and delay that by over 100 K. At 350 °C in r²SCAN+rVV10, where no growth is given, Ni starts to deposit within 200 more cycles, though perhaps not as the pure film. A functional was run so long at one temperature at most, so growth may start late at others too. At 150 to 175 °C in RPBE the cycles don't settle, but swing, and their mean is given. Such swings need the model's uniform layer, and may not be real. In rev-vdW-DF2 at 400 °C a dose converts or removes nearly all of the main solid in the one layer within reach, so with a deeper reach it might go on.", "rev-vdW-DF2": 0.0, "r²SCAN+rVV10": 0.0, "optB88-vdW": 0.0, "RPBE": 0.0}, {"member": "AlCl3 and then H2", "note": "Any metal from the precursor by itself grows at this compound face's rates, though it would soon cover the face, so such growth may be false. As the precursor lands, a ligand already lets go of much of its hold on the metal, so its binding includes that, and its first barriers aren't those of the whole molecule. Whether a search finds such a form is partly chance, and can make similar precursors' binding differ by over 2 eV. The precursor's carbon has no sink in the model's main runs, so any that stays shuts the face, and limits the growth by assumption. A lack of deposition by the precursor alone, or a window's upper end, is therefore no sign that it's stable. In the other limit, if its carbon can also become graphite with no barrier, which may be too easy, the precursor alone first goes on depositing at 375 °C in rev-vdW-DF2. Only bare C atoms and chains become graphite, so any other fragments can jam the face, and delay that by over 100 K. Near or below the simulated amounts of C*, DFT's layers rebuild the face or react, so their saturation is unsure, and a real face may go on reacting.", "rev-vdW-DF2": 0.0, "r²SCAN+rVV10": 0.0, "optB88-vdW": 0.0, "RPBE": 0.0}, {"member": "AlH(CH3)2", "note": "Any metal from the precursor by itself grows at this compound face's rates, though it would soon cover the face, so such growth may be false. As the precursor lands, a ligand already lets go of much of its hold on the metal, so its binding includes that, and its first barriers aren't those of the whole molecule. Whether a search finds such a form is partly chance, and can make similar precursors' binding differ by over 2 eV. The precursor's carbon has no sink in the model's main runs, so any that stays shuts the face, and limits the growth by assumption. A lack of deposition by the precursor alone, or a window's upper end, is therefore no sign that it's stable. In the other limit, if its carbon can also become graphite with no barrier, which may be too easy, the precursor alone first goes on depositing at 375 °C in rev-vdW-DF2. Only bare C atoms and chains become graphite, so any other fragments can jam the face, and delay that by over 100 K. In rev-vdW-DF2 at 75 °C a dose converts or removes nearly all of the main solid in the one layer within reach, so with a deeper reach it might go on.", "rev-vdW-DF2": 0.0, "r²SCAN+rVV10": 0.0, "optB88-vdW": 0.0, "RPBE": 0.0}, {"member": "AlH3(N(CH3)3)", "note": "Any metal from the precursor by itself grows at this compound face's rates, though it would soon cover the face, so such growth may be false. As the precursor lands, a ligand already lets go of much of its hold on the metal, so its binding includes that, and its first barriers aren't those of the whole molecule. Whether a search finds such a form is partly chance, and can make similar precursors' binding differ by over 2 eV. The precursor's carbon has no sink in the model's main runs, so any that stays shuts the face, and limits the growth by assumption. A lack of deposition by the precursor alone, or a window's upper end, is therefore no sign that it's stable. In the other limit, if its carbon can also become graphite with no barrier, which may be too easy, the precursor alone first goes on depositing at 375 °C in rev-vdW-DF2. Only bare C atoms and chains become graphite, so any other fragments can jam the face, and delay that by over 100 K. In rev-vdW-DF2 at 225 to 325 °C a dose converts or removes nearly all of the main solid in the one layer within reach, so with a deeper reach it might go on.", "rev-vdW-DF2": 0.0, "r²SCAN+rVV10": 0.0, "optB88-vdW": 0.0, "RPBE": 0.0}, {"member": "AlI3 and then H2", "note": "Any metal from the precursor by itself grows at this compound face's rates, though it would soon cover the face, so such growth may be false. As the precursor lands, a ligand already lets go of much of its hold on the metal, so its binding includes that, and its first barriers aren't those of the whole molecule. Whether a search finds such a form is partly chance, and can make similar precursors' binding differ by over 2 eV. The precursor's carbon has no sink in the model's main runs, so any that stays shuts the face, and limits the growth by assumption. A lack of deposition by the precursor alone, or a window's upper end, is therefore no sign that it's stable. In the other limit, if its carbon can also become graphite with no barrier, which may be too easy, the precursor alone first goes on depositing at 375 °C in rev-vdW-DF2. Only bare C atoms and chains become graphite, so any other fragments can jam the face, and delay that by over 100 K. At 350 °C in optB88-vdW, where no growth is given, Ni starts to deposit within 200 more cycles, though perhaps not as the pure film. A functional was run so long at one temperature at most, so growth may start late at others too. Near or below the simulated amounts of C*, DFT's layers rebuild the face or react, so their saturation is unsure, and a real face may go on reacting.", "rev-vdW-DF2": 0.0, "r²SCAN+rVV10": 0.0, "optB88-vdW": 0.0, "RPBE": 0.0}], "agreement": {"margin": 25.0, "all methods but RPBE": {"on_each_member's_sign": {"agree": 0, "disagree": 0, "too_close_to_tell": 10}, "on_each_pair's_order": {"agree": 0, "disagree": 0, "too_close_to_tell": 45}}, "all methods": {"on_each_member's_sign": {"agree": 0, "disagree": 0, "too_close_to_tell": 10}, "on_each_pair's_order": {"agree": 0, "disagree": 0, "too_close_to_tell": 45}}, "r²SCAN+rVV10 against rev-vdW-DF2": {"on_each_member's_sign": {"agree": 0, "disagree": 0, "too_close_to_tell": 10}, "on_each_pair's_order": {"agree": 0, "disagree": 0, "too_close_to_tell": 45}, "mean_difference": 0.0, "mean_absolute_difference_as_percent_of_the_mean_size": null, "mean_absolute_difference_in_changes_between_members_as_percent_of_their_mean_size": null}, "optB88-vdW against rev-vdW-DF2": {"on_each_member's_sign": {"agree": 0, "disagree": 0, "too_close_to_tell": 10}, "on_each_pair's_order": {"agree": 0, "disagree": 0, "too_close_to_tell": 45}, "mean_difference": 0.0, "mean_absolute_difference_as_percent_of_the_mean_size": null, "mean_absolute_difference_in_changes_between_members_as_percent_of_their_mean_size": null}, "RPBE against rev-vdW-DF2": {"on_each_member's_sign": {"agree": 0, "disagree": 0, "too_close_to_tell": 10}, "on_each_pair's_order": {"agree": 0, "disagree": 0, "too_close_to_tell": 45}, "mean_difference": 0.0, "mean_absolute_difference_as_percent_of_the_mean_size": null, "mean_absolute_difference_in_changes_between_members_as_percent_of_their_mean_size": null}}}]}